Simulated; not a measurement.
{"material": "amorphous Si₇₀Ta₃₀ oxynitride with 18% N", "family": "silicate, aluminate and oxynitride glasses", "design": {"Al": 0, "Mg": 0, "Sr": 0, "La": 0, "Y": 0, "Sc": 0, "Ta": 30, "Ti": 0, "nitrogen": 18}, "nominal_atomic_percent": {"Si": 23.55, "Ta": 10.09, "O": 54.41, "N": 11.94}, "method": "One small cell of this glass, which a learned potential quenched from the melt. r²SCAN in the DFT code relaxed the atoms without spin, in a cell whose volume the potential had set, and HSE06 was run on the result. A gap lies between a cell's highest filled and lowest empty levels at Γ, so tail and defect states count. The formation energy is from the elements' crystals and O₂ and N₂ molecules, with no correction. The quench is many orders of magnitude faster than any real melt's, and the glass has no hydrogen or pores, so a deposited film may be denser or lighter. This composition may crystallise, unmix or lose nitrogen when it is really melted.", "check_against_measurements": "None of these values has been checked against measurements.", "atoms_in_the_cell": {"N": 10, "O": 43, "Si": 19, "Ta": 8}, "shows_crystalline_order": false, "formation_energy_ev_per_atom": -2.497, "r2scan_gap_ev": 2.736, "hse06_gap_ev": 3.583, "relaxation": {"converged": true, "steps": 10, "energy_change_ev": -0.266, "largest_force_left_ev_per_angstrom": 0.048}, "structure_from_the_learned_potential": {"cubic_cell_side_angstrom": 10.558, "positions_angstrom": {"N": [[5.768, 5.378, 2.299], [6.811, 9.65, 0.548], [1.644, 1.525, 9.835], [4.348, 2.029, 10.531], [6.613, 8.236, 3.543], [7.755, 0.782, 3.555], [9.43, 2.532, 8.55], [3.25, 3.139, 5.851], [2.273, 0.643, 7.011], [3.934, 9.261, 1.26]], "O": [[5.294, 4.67, 9.892], [4.884, 5.042, 6.671], [7.478, 5.802, 0.05], [8.446, 3.186, 6.076], [5.28, 7.31, 10.152], [1.476, 7.977, 0.05], [3.365, 6.348, 1.366], [2.174, 7.766, 6.041], [9.768, 5.07, 4.764], [0.649, 10.074, 8.338], [8.888, 6.108, 2.548], [3.439, 4.34, 3.301], [2.228, 3.648, 0.835], [9.466, 7.732, 10.01], [0.635, 7.027, 8.202], [5.978, 2.619, 8.421], [2.286, 5.386, 7.016], [1.997, 9.241, 3.622], [0.385, 9.483, 5.637], [4.918, 1.022, 6.586], [0.528, 5.572, 10.437], [4.147, 6.873, 3.83], [3.162, 7.315, 8.629], [5.484, 0.645, 2.169], [7.816, 3.807, 3.633], [3.318, 1.364, 4.341], [5.833, 0.059, 8.899], [10.231, 3.337, 0.842], [3.515, 3.541, 8.443], [10.1, 1.157, 6.397], [8.883, 9.127, 2.09], [5.389, 2.827, 4.1], [0.743, 5.146, 2.517], [7.569, 1.004, 7.143], [0.364, 7.281, 4.053], [7.288, 5.513, 5.668], [4.482, 9.457, 4.323], [9.456, 0.368, 10.557], [2.64, 1.158, 1.844], [7.257, 3.071, 1.303], [6.626, 6.274, 8.133], [3.338, 10.033, 9.474], [5.557, 7.493, 5.961]], "Si": [[6.086, 1.145, 7.723], [3.432, 1.439, 6.078], [3.805, 3.09, 4.251], [2.092, 6.935, 7.461], [3.48, 4.326, 7.018], [8.321, 4.415, 5.081], [5.216, 7.969, 4.425], [2.105, 0.258, 8.751], [1.256, 8.384, 4.826], [10.23, 5.938, 3.467], [6.098, 6.107, 6.606], [2.711, 2.112, 0.512], [6.162, 6.033, 9.674], [0.636, 0.05, 6.747], [8.873, 1.995, 7.067], [4.18, 5.722, 2.672], [0.389, 7.069, 9.805], [4.814, 3.225, 9.384], [0.842, 4.487, 1.045]], "Ta": [[3.431, 7.732, 0.04], [5.009, 0.032, 0.094], [3.423, 10.236, 2.897], [7.092, 9.738, 2.643], [8.671, 9.257, 0.284], [10.268, 1.992, 10.049], [7.447, 4.994, 1.802], [6.737, 2.186, 2.928]]}}, "structure_relaxed_by_dft": {"cubic_cell_side_angstrom": 10.558, "positions_angstrom": {"N": [[5.787, 5.326, 2.263], [6.828, 9.669, 0.529], [1.633, 1.513, 9.839], [4.353, 2.029, 10.506], [6.608, 8.295, 3.542], [7.756, 0.809, 3.567], [9.463, 2.521, 8.578], [3.259, 3.133, 5.841], [2.29, 0.625, 7.008], [3.941, 9.27, 1.287]], "O": [[5.286, 4.674, 9.879], [4.872, 5.065, 6.668], [7.481, 5.814, 0.022], [8.477, 3.204, 6.116], [5.242, 7.272, 10.195], [1.481, 7.936, 0.028], [3.363, 6.366, 1.372], [2.14, 7.741, 6.039], [9.76, 5.08, 4.775], [0.674, 10.061, 8.334], [8.873, 6.089, 2.532], [3.45, 4.339, 3.29], [2.197, 3.648, 0.836], [9.461, 7.731, 9.984], [0.626, 7.019, 8.187], [6.008, 2.658, 8.398], [2.272, 5.375, 7.023], [1.958, 9.217, 3.616], [0.367, 9.487, 5.624], [4.936, 1.034, 6.592], [0.527, 5.567, 10.432], [4.203, 6.856, 3.822], [3.156, 7.304, 8.629], [5.505, 0.635, 2.137], [7.797, 3.823, 3.656], [3.316, 1.335, 4.344], [5.791, 0.139, 8.934], [10.182, 3.376, 0.861], [3.524, 3.521, 8.419], [10.113, 1.153, 6.406], [8.931, 9.128, 2.041], [5.364, 2.764, 4.101], [0.734, 5.148, 2.531], [7.595, 1.0, 7.179], [0.323, 7.282, 4.048], [7.278, 5.505, 5.69], [4.442, 9.441, 4.334], [9.411, 0.364, 10.508], [2.673, 1.173, 1.847], [7.309, 3.038, 1.296], [6.601, 6.317, 8.137], [3.33, 9.995, 9.514], [5.568, 7.509, 5.965]], "Si": [[6.094, 1.177, 7.73], [3.447, 1.431, 6.078], [3.802, 3.079, 4.243], [2.087, 6.919, 7.469], [3.479, 4.33, 7.009], [8.318, 4.419, 5.1], [5.241, 7.984, 4.433], [2.123, 0.248, 8.753], [1.219, 8.361, 4.835], [10.195, 5.934, 3.462], [6.093, 6.118, 6.612], [2.712, 2.123, 0.515], [6.153, 6.035, 9.67], [0.656, 0.041, 6.75], [8.901, 1.994, 7.083], [4.204, 5.716, 2.657], [0.367, 7.052, 9.787], [4.829, 3.229, 9.353], [0.812, 4.496, 1.054]], "Ta": [[3.413, 7.758, 0.037], [5.038, 0.064, 0.138], [3.394, 10.212, 2.931], [7.138, 9.784, 2.645], [8.666, 9.251, 0.253], [10.261, 1.994, 10.089], [7.466, 4.964, 1.745], [6.771, 2.225, 2.948]]}}, "run_times": ["a learned potential's quench at 7 K/ps in LAMMPS, 4 melts to a run, 4 runs (398 to 401 atoms): 4,054 to 4,330 s each on 4 vCPUs (AMD EPYC).", "a learned potential's quench of 6 small cells in LAMMPS (80 atoms): 198 s on 4 vCPUs (AMD EPYC).", "r²SCAN relaxation, 6 runs (80 to 83 atoms): 36 to 153 s each on 16 vCPUs (AMD EPYC, Intel Xeon).", "r²SCAN single point, 6 runs (80 to 83 atoms): 5 to 20 s each on 16 vCPUs (AMD EPYC, Intel Xeon).", "HSE06 single point, 6 runs (80 to 83 atoms): 13 to 25 s each on 16 vCPUs (AMD EPYC, Intel Xeon)."]}